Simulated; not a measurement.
{"formula": "YAu2Al4Si", "space_group": "P4/nmm", "property": "plasma frequency and Fermi velocity", "method": {"name": "r²SCAN", "program": "The DFT code and BoltzTraP2 26.3.1", "known_error": "In our tests on 28 metals, its plasma frequencies missed the measured ones by 13% in the median and were mostly too high, most of all in the magnets Fe and FeSn, at 1.7 and 2.6 times the measured."}, "notes": ["BoltzTraP2 interpolated the bands from 189 irreducible k-points. The sums over the Fermi surface are at 300 K, without spin–orbit coupling. The plasma frequency is Drude's, unscreened. All electrons are taken to have one mean free path λ, which isn't calculated. Correlations that make electrons heavier are left out."], "structure": {"origin_choice": 2, "cell": {"a": 5.932, "c": 8.375}, "sites": [["Y", "2a", 0.75, 0.25, 0], ["Au", "2b", 0.75, 0.25, 0.5], ["Au", "2c", 0.25, 0.25, 0.1463], ["Al", "8j", 0.0009, 0.0009, 0.6805], ["Si", "2c", 0.25, 0.25, 0.8572]], "relaxed_in": "r²SCAN", "starting_structure": "a guess, made by putting other elements into another crystal's structure, and relaxing or resizing it with learned potentials"}, "values": {"plasma_frequency_eV": 4.38, "rms_fermi_velocity_1e5_m_per_s": 8.55, "resistivity_times_mean_free_path_1e-16_ohm_m2": 23.5, "lowest_plasma_frequency_eV": 3.95, "highest_plasma_frequency_eV": 4.58, "resistivity_times_mean_free_path_along_best_axis_1e-16_ohm_m2": 23.1, "resistivity_times_mean_free_path_along_worst_axis_1e-16_ohm_m2": 24.5}, "ground_state": {"method": "r²SCAN", "program": "dft", "energy_above_hull_meV_per_atom": 0, "magnetic_order": "none"}, "notes_on_the_results": {"notes": ["The plasma frequency is 4.58 eV in the ab plane and 3.95 along c, with a root mean square of 4.38. On their own k-mesh, these sums have 0.19 states per eV and atom at the Fermi level.", "The resistivity times λ is 23.1 × 10⁻¹⁶ Ω m² in the ab plane and 24.5 along c, with a harmonic mean of 23.5."]}, "run_times": {"this_property": ["r²SCAN single point with band energies, 5 runs (16 atoms, 150 k-points): from 8 s (bands at 39 k-points) to 20 s (bands at 320 k-points) on 16 vCPUs (AMD EPYC), summing to 68 s.", "BoltzTraP2, band interpolation and Boltzmann transport, 3 runs (16 atoms, 7 bands): from 10 s (39 irreducible k-points) to 12 s (189 irreducible k-points) on 4 vCPUs (Intel Xeon), summing to 34 s.", "Together these used 20 vCPU-minutes."]}}